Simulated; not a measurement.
{"property": "local vibrational modes of a defect", "host": "hafnon, HfSiO₄", "formula": "HfSiO4", "defect": "P on a site of Si paired with Ti on a site of Hf", "symbol": "P_Si–Ti_Hf", "charge": "0", "space_group_of_the_host": "I4_1/amd", "series": ["Local modes of P on a site of Si paired with another defect, in hafnon, HfSiO₄", "Local modes of P_Si–Ti_Hf in hafnon, HfSiO₄, by charge", "Local modes of P_Si–Ti_Hf(0) across hosts"], "method": "Every value is calculated by DFT, and not measured, in the plane-wave PAW program VASP 6.6.1, and is in the meta-GGA r²SCAN unless it's under another method's name. The cell has 96 sites, on the lattice of r²SCAN in our DFT code, with one mean-value k-point, a cutoff of 500 eV and the PAW files Hf_sv_GW, O_GW_new, P_GW, Si and Ti_sv_GW. Each run began with a rough one in PBEsol. The form and spin that it starts from were the lowest at this charge in HSE06, in a search of many sites, shapes and spins in our DFT code, on an earlier build, in which this charge is stable for some Fermi levels. That leaves out states whose carrier spreads into the host's bands. Such a search misses a lower form in about 4% of cases. r²SCAN relaxed that start, and moved the light atom (P#1) by ±0.02 Å along three axes. The other force constants began as the perfect supercell's in r²SCAN, with guessed springs for new bonds. Those that a local mode needs were then calculated, by further moves along it, until at least 95% of it lay along calculated moves. That analysis is by our own code. To compare methods, the screened hybrid HSE06 and the GGAs PBEsol and RPBE were each set to relax the defect in that cell, and to move it there along the highest of those modes, up to three (only the highest of a degenerate set), allowing for a small change in their shape. All keep that one lattice. Each method's own would change its values. There is no dispersion term, spin–orbit coupling, temperature or zero-point expansion of the lattice.", "lab_check": "For modes of heavier atoms, r²SCAN passed a check against 45 measured lines in semiconductors, with none in an oxide. It found no mode for one. Its harmonic values of the rest were 2.0% off on average and 9% at worst, and its changes between defects in one host were 8% off, with the right sign in 269 of the 270 that were over 3%. HSE06 was about 2% off, and PBEsol and RPBE 3 to 4% too low. Over both H and heavier atoms, 45 isotope shifts were 4.6% off. Most of the measured lines were read in abstracts, reviews and tables, and no mode in a gap of the host's bands was among them.", "known_error": "In 95 defects in oxides, nitrides and other crystals with wide gaps, a cell of about twice this size changed local modes by 0.5% on average and 2.6% at most, but for one that relaxed otherwise. A 2×2×2 k-mesh changed those of about 120 defects by 0.2% on average and 3% at most. Harder PAW files at 950 eV changed 115 defects' modes by 0.5% on average and 7% at most. Moving every atom changed three defects' by at most 0.2%. A mode near a band's edge can count as local in one cell and not in another, and one can be missed if it's weakly localised, above all in a gap, or if it lies mostly on a displaced neighbour. Under 1,000 cm⁻¹ HSE06's values, which come from its forces, are now and then rough. ", "definitions": "A local mode here lies outside the perfect crystal's phonon bands (over 1% above their top, or in a gap and 2.5% clear of them), and has at least 30% of its kinetic energy on the light atoms and their neighbours. The defect's other atoms may have modes of their own, which are given apart, and only where they were calculated and lie over 2% above the bands. The point group is that of the atoms within about 3 Å of the defect, to 0.05 Å. Modes that it makes degenerate are given as one, at their mean, since the cell's shape and its k-points can split them, and can lower the point group too. Wavenumbers are harmonic unless they're called anharmonic, and are for each element's commonest isotope. Whether a mode shows in infrared absorption or Raman scattering isn't calculated. A light atom's force constants and own wavenumbers are with every other atom held, along its three principal axes, and aren't lines of a spectrum. Its quartiles are those of the wavenumbers among which its kinetic energy along that axis is shared once all atoms move. Inside the host's bands these are rough, since they rest mostly on the perfect crystal's force constants, and are no sharp lines. A small v is a vacancy.", "structure_in_r²SCAN": {"shape": "One P lies on a 4-fold site of Si, with 4 O at 1.52 to 1.56 Å. One Ti lies on an 8-fold site of Hf, with 8 O at 2.09 to 2.61 Å. Those two atoms are 3.20 Å apart.", "point_group": "C2v", "atoms_Å": {"P#1": "0.000 0.000 0.000", "O#2": "1.216 0.000 -0.905", "O#3": "-1.220 0.000 -0.900", "O#4": "0.001 1.175 1.023", "O#5": "0.001 -1.175 1.023", "Ti#6": "0.002 0.000 -3.205"}, "largest_force_left_eV/Å": 0.008}, "electrons_in_r²SCAN": {"net_spin_μB": 1, "moments_in_the_atoms'_spheres_μB": {"Ti#6": 0.86}, "least_gap_within_one_spin_at_the_k_point_eV": 1.13, "energies_of_other_net_spins_above_it_unrelaxed_eV": {"3 μB": 5.15}}, "top_of_the_host's_phonon_bands_in_r²SCAN": "1117 cm⁻¹, from the force constants of a perfect cell of 180 sites. Those lack the long-range field of the longest longitudinal optical waves, which may lie higher, or in a gap. Without that field a gap among the optical bands can also close, and a mode in it then isn't listed.", "local_modes": [{"r²SCAN_wavenumber_cm⁻¹": 1137, "degeneracy": 1, "lies": "2% above the host's phonon bands, but so near them that the longest longitudinal optical waves, which the cell lacks, may reach it", "shares_of_its_kinetic_energy": {"O#3": 0.27, "P#1": 0.26, "O#2": 0.16, "O#4": 0.03, "O#5": 0.03}, "moves_for_a_longest_of_1": {"P#1": "0.10 0.00 0.69", "O#2": "0.64 0.00 -0.42", "O#3": "-0.84 0.00 -0.55", "O#4": "0.00 -0.26 -0.21", "O#5": "0.00 0.26 -0.21"}, "changes_of_bonds_with_those_moves": {"P#1–O#3": 1.49, "P#1–O#2": 1.1, "P#1–O#4": -0.79, "P#1–O#5": -0.79}, "direction_of_P#1's_move": "8° from the c axis", "by_method_cm⁻¹": {"r²SCAN": 1137, "HSE06": 1147, "PBEsol": 1116, "RPBE": 1126}, "methods'_range_as_%_of_their_mean": 2.8}, {"r²SCAN_wavenumber_cm⁻¹": 1134, "degeneracy": 1, "lies": "1% above the host's phonon bands, but so near them that the longest longitudinal optical waves, which the cell lacks, may reach it", "shares_of_its_kinetic_energy": {"P#1": 0.29, "O#2": 0.28, "O#3": 0.17}, "moves_for_a_longest_of_1": {"P#1": "-0.73 0.00 0.09", "O#2": "0.85 0.00 -0.53", "O#3": "0.67 0.00 0.41", "O#4": "0.03 -0.04 -0.03", "O#5": "0.03 0.03 -0.03"}, "changes_of_bonds_with_those_moves": {"P#1–O#3": -1.32, "P#1–O#2": 1.63, "P#1–O#4": -0.11, "P#1–O#5": -0.1}, "direction_of_P#1's_move": "83° from the c axis", "by_method_cm⁻¹": {"r²SCAN": 1134, "HSE06": 1143, "PBEsol": 1110, "RPBE": 1121}, "methods'_range_as_%_of_their_mean": 2.9}], "light_atoms_in_r²SCAN": [{"atom": "P#1", "neighbours_Å": {"O#3": 1.516, "O#2": 1.516, "O#4": 1.558, "O#5": 1.558}, "principal_axes": [{"axis": "-0.01 0.00 -1.00", "force_constant_eV/Å²": 70.5, "own_wavenumber_cm⁻¹": 787, "quartiles_cm⁻¹": [350, 660, 1140]}, {"axis": "-1.00 0.00 0.01", "force_constant_eV/Å²": 67.2, "own_wavenumber_cm⁻¹": 768, "quartiles_cm⁻¹": [320, 550, 1130]}, {"axis": "0.00 -1.00 0.00", "force_constant_eV/Å²": 51.1, "own_wavenumber_cm⁻¹": 670, "quartiles_cm⁻¹": [350, 550, 960]}]}], "bonds_by_method_Å": {"mean from P#1 to O#3, O#2, O#4 and O#5": {"r²SCAN": 1.537, "HSE06": 1.536, "PBEsol": 1.547, "RPBE": 1.547}}, "host_crystal": {"primitive_cell_Å": ["3.2906 3.2906 2.9854", "-3.2906 -3.2906 2.9854", "3.2906 -3.2906 -2.9854"], "supercell_matrices": {"96 sites": [[-2, 0, 0], [0, 0, -2], [-2, -2, -2]]}}, "run_times": ["r²SCAN relaxation, force constants and local modes, in VASP, in the small cell (96 atoms): 10,116 s on 16 vCPUs (AMD EPYC).", "HSE06 relaxation and displacements, in VASP, in the small cell (96 atoms): 18,702 s on 32 vCPUs (AMD EPYC).", "PBEsol relaxation and displacements, in VASP, in the small cell (96 atoms): 3,175 s on 16 vCPUs (AMD EPYC).", "RPBE relaxation and displacements, in VASP, in the small cell (96 atoms): 2,449 s on 16 vCPUs (AMD EPYC).", "r²SCAN single point at another spin, in VASP, in the small cell (96 atoms): 474 s on 16 vCPUs (Intel Xeon)."]}